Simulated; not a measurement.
{"formula": "Ca3Rh7Ga2", "space_group": "R-3m", "property": "orbital make-up of the electronic states", "method": {"name": "r²SCAN, with Löwdin's projections of the states", "program": "our DFT code", "known_error": "In our tests on 61 crystals, our DFT code and VASP agreed within 0.05 eV on a centre and 1 point on a share nine times in ten, but another choice of orbitals often changes a share by 10 to 60% of itself, and typically moves a centre by 0.1 eV, or by 0.3 for an early metal's d and 0.7 for a metal's p."}, "notes": ["Our DFT code projects the states on free atoms' orbitals, made orthogonal by Löwdin's method, and our own script averages over energy, so counts and shares are approximate.", "A shell's centre is the mean energy of the middle 80% of its filled states, over all its element's atoms, and its marks are the means around their 10% and 90% points. Its count includes its share of the bonds, so a formally empty shell has one too.", "Energies are from the Fermi level, and states are counted down to −12 eV, or −17 for Ga 4s and Ga 4p. A shell may have gaps between its marks, so its centre is a mean and needn't be a level. Weight in a distant band can pull a mark far out, and the centre too.", "Densities of states are of both spins, and are converged to about 5%, except beside narrow peaks and in dips. Those at the Fermi level are averaged over about 0.1 eV, so beside a steep edge they take in its tail.", "The rest of the states lies in shells that aren't named, such as most elements' outer s, or in no orbital, as between the atoms. Most metals' empty p shells aren't projected on, so their neighbours' counts and shares take in part of that weight.", "The empty d shell of Ca is projected on for the shares, and not for the counts.", "The d shell of Ca is wide enough to take in part of the neighbours' states, so its weight at the Fermi level can be too high."], "structure": {"cell": {"a": 5.427, "c": 24.321}, "sites": [["Ca", "3a", 0, 0, 0], ["Ca", "6c", 0, 0, 0.1398], ["Rh", "3b", 0, 0, 0.5], ["Rh", "18h", 0.1647, 0.8353, 0.2524], ["Ga", "6c", 0, 0, 0.335]], "relaxed_in": "r²SCAN", "starting_structure": "a guess, made by putting other elements into another crystal's structure, and relaxing or resizing it with learned potentials"}, "values": {"filled_shells": {"Rh 4d": {"electrons_per_atom": 8.5, "centre_eV": -2.29, "lower_mark_eV": -4.2, "upper_mark_eV": -0.6}, "Ga 4s": {"electrons_per_atom": 1.2, "centre_eV": -6.93, "lower_mark_eV": -8.6, "upper_mark_eV": -2.0}, "Ga 4p": {"electrons_per_atom": 2.1, "centre_eV": -3.45, "lower_mark_eV": -6.1, "upper_mark_eV": -1.1}}, "states_at_the_fermi_level_per_eV_per_atom": 0.37, "mean_states_per_eV_per_atom_in_ranges_from_the_fermi_level": {"−1.5 to 0 eV": 1.19, "−0.3 to 0 eV": 0.56, "0 to 0.3 eV": 0.44, "0 to 1.5 eV": 0.49}, "shares_at_the_fermi_level_percent": {"Rh 4d": 81, "Ca 3d": 6, "Ga 4p": 6, "Ga 4s": 1, "the rest": 6}, "states_at_the_fermi_level_per_eV_per_atom_of_its_element": {"Ca 3d": 0.087, "Rh 4d": 0.51, "Ga 4s": 0.028, "Ga 4p": 0.13}}, "ground_state": {"method": "r²SCAN", "program": "our DFT code", "energy_above_hull_meV_per_atom": 0, "magnetic_order": "none"}, "notes_on_the_results": {"notes": ["Within 1.5 eV of the Fermi level the density of states, per eV and atom and averaged over about 0.1 eV, is highest (1.96) at −0.70 eV. Within 1.5 eV of the Fermi level it is lowest (0.30) at +1.45 eV."]}, "run_times": {"this_property": ["Our DFT code, r²SCAN single point with density of states, 2 runs (12 atoms, 8×8×8 k-mesh, 14×14×14 k-mesh for the density of states): 34 to 48 s each on 16 vCPUs (AMD EPYC).", "Of these, the runs added for the analysis of the shells (methods run: r²SCAN) used 9.1 vCPU-minutes.", "Of these, the runs added for the analysis of the Fermi level (methods run: r²SCAN) used 13 vCPU-minutes.", "A calculation may also rest on runs that weren't added for it."]}}